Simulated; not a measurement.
{"reaction": "Hf(CH3O)3Cp + Si(OH)(NH2)3 → Hf(OSi(NH2)3)(CH3O)3 + CpH", "site": "Si(OH)(NH2)3 stands for a silanol on nitride. The surface is silicon nitride.", "what": "Exchange. It breaks Hf–C and H–O, and makes Hf–O and H–C.", "abbreviations": {"CpH": "cyclopentadiene, C5H6", "Cp": "cyclopentadienyl, C5H5"}, "about": "In area-selective deposition, unwanted growth often starts at a few sites or flaws of the surface that should stay bare. This is one first reaction at such a site, of a precursor, a fragment of one, an inhibitor, a co-reactant or a by-product. The second reactant is a small molecule that stands for one site of a surface, and its other groups only cap the bonds that would go on into the solid. It's free in the gas, so it lacks the solid's stiffness, crowding and neighbouring sites, and a cap that bends round and binds can set a value or a trend. Each molecule is taken as a monomer, though some dimerise, as many of Al's do. The entropies and rates are those of two free molecules, so they don't give a chance of sticking to a surface. The reaction was listed by rule, so the same pair may react faster in another way, and its molecules may never have been made. A complex may be held by a cap, and needn't be the lowest. Formulas show which atoms were joined at the start, and no multiple bonds.", "method": {"program": "PySCF 2.15.1, in Gaussian basis sets with density fitting. Elements beyond Kr have scalar-relativistic core potentials, and lighter ones no relativity.", "search": "The learned potential OrbMol-v2 searched each molecule's shapes, conformers and spins. It sought the path from random guesses with the bonds half made, and by drawing the free molecules together, and followed each saddle down on both sides. Isomers of one complex are taken to interconvert freely.", "structures": "The lowest few forms of each molecule and the lowest path's saddles were relaxed in ωB97X-D3(BJ), in def2-TZVP with def2-SVP on C and H. So were that path's intermediates, and the reactants' complex and the deepest one where the potential binds them by over 34 kJ/mol, in one whole spin. That functional also gave the harmonic vibrations (by finite differences), the dipoles, the Mayer bond orders and the Hirshfeld charges, whose free atoms are spherical, spin-restricted Hartree–Fock ones.", "energies": "Single points on those structures in def2-TZVPD, with no counterpoise correction. ωB97M-V is the main method, and each molecule has the spin that is lowest in it. Open shells are unrestricted, and so is a singlet saddle, pair's complex or molecule with a partly filled d shell, where ωB97X-D3(BJ) finds that lower. Those states were tested for stability only in that functional, from which the others start. The d⁰ molecules of Cr, Ru and Os were tested too, unless a doubt says otherwise, but are taken as open shells only where all four functionals prefer that by 8 kJ/mol or more, since exact exchange favours it. Other singlet molecules are restricted and untested. r²SCAN has no exact exchange, and usually puts barriers too low. Spin–orbit coupling is left out, but for the levels of free O, OH and halogen atoms, which are from separate first-order PBE0 runs in our DFT code.", "thermal_terms": "Ideal gases at 1 bar, of rigid rotors with unscaled harmonic vibrations, each in one conformer. The entropy of modes under about 100 cm⁻¹ is damped by Grimme's formula. All the methods share these terms.", "rates": "Transition-state theory from the free reactants over each saddle, with Eckart's tunnelling. That is in series with their meeting, as hard spheres 5 Å across, and with the products' parting, by detailed balance with such a meeting (or for a single product, with its falling apart at kT/h). They're forward rates, in the limit of high pressure, with any complex in a steady state. An error of 10 kJ/mol changes one eightfold at 300 °C. The shared entropies' error can be tenfold too, and isn't in the spread."}, "known_errors": ["Against measurements on small molecules, ωB97M-V missed three of our five marks. Its reaction enthalpies are off by 7 kJ/mol on average (8%) in 27 cases with no transition metal, which passed, and by 20 (24%) in 14 with one, which missed. Its 16 rates of abstraction are off threefold on average, which passed. Its 12 other rates are off twentyfold, and their changes between like cases by 106%, which missed. The worst are its only two of transition metals: Ti(NMe2)4 with NH3 is ten million times too slow, for no known reason, and Fe(CO)4 with H2, which changes spin, 20,000 times too fast. Its 20 activation energies are off by 7 kJ/mol (42%), which missed. In that order CCSD(T), which lacks that Ti case, is off by 6%, 16%, elevenfold, eightfold and 21%. Four more cases have no calculated rate. Nearly all the rates are of silanes and germanes, and none is of Mo, W, Ru, Rh or Ir, nor of an exchange between centres, a silylation, an addition to an oxo or a transfer of O.", "In 47 random cases with a rate, most of them small, a separate search from other random starts gave one over ten times higher in 1 (2%), by 300,000 times, and over ten times lower in 2.", "DFT refines only the potential's lowest saddle for a stage, unless that fails. ", "No site's model was checked against a measurement on a surface. So a small difference between two sites may be chance."], "molecules": {"Hf(CH3O)3Cp": {"spin": "singlet", "reacting_bonds": ["Hf–C 2.51 Å, order 0.32; summed over that group's 5 donor atoms, 1.56"], "charges_e": ["Hf +0.73"], "dipole_D": 1.52, "symmetry_number": 1}, "Si(OH)(NH2)3": {"spin": "singlet", "reacting_bonds": ["H–O 0.96 Å, order 0.94"], "dipole_D": 1.44, "symmetry_number": 1}, "Hf(OSi(NH2)3)(CH3O)3": {"spin": "singlet", "reacting_bonds": ["Hf–O 2.03 Å, order 0.85"], "charges_e": ["Hf +0.81"], "dipole_D": 1.39, "symmetry_number": 1}, "CpH": {"spin": "singlet", "reacting_bonds": ["H–C 1.11 Å, order 0.92"], "dipole_D": 0.49, "symmetry_number": 2}}, "reaction_enthalpy_at_298_K_kJ_mol": {"ωB97M-V": -22.0, "PW6B95-D3(BJ)": -14.5, "PBE0-D3(BJ)": -18.2, "r²SCAN-D4": -23.2, "range": "8.7 kJ/mol, 45% of their mean size", "signs": "agree"}, "of_which_zero_point_kJ_mol": -0.8, "reaction_entropy_at_298_K_J_mol_K": -9.9, "ωB97M-V_reaction_free_energy_at_1_bar_kJ_mol": {"100 °C": -17.9, "200 °C": -16.2, "300 °C": -14.3, "400 °C": -12.2}, "paths": [{"whole_spin": "singlet", "tries": 224, "path": "The lowest found. A lower one may exist.", "stages": [{"saddle_between": "the reactants' complex and the products' complex, by descents on the potential, whose saddle is like this one", "imaginary_mode_cm-1": "1280i", "enthalpy_over_the_free_reactants_at_298_K_kJ_mol": {"ωB97M-V": 9.3, "PW6B95-D3(BJ)": 12.8, "PBE0-D3(BJ)": 3.8, "r²SCAN-D4": -7.3, "range": "20.1 kJ/mol, 242% of their mean size", "signs": "differ"}, "of_which_zero_point_kJ_mol": -7.8, "entropy_at_298_K_J_mol_K": -212.8, "parting": ["Hf–C 2.70 Å, order 0.26; summed over that group's 5 donor atoms, 0.50", "H–O 1.27 Å, order 0.35"], "forming": ["Hf–O 2.17 Å, order 0.56", "H–C 1.38 Å, order 0.50"], "other_bonds_between_the_two": ["Hf–N 2.45 Å, order 0.35"], "charge_on_the_first_reactants_atoms_e": -0.11, "structure_Å": "Hf 0.00 0.00 0.00; C -1.82 -1.56 -1.98; H -2.75 -2.11 -1.76; H -1.92 -1.13 -2.99; H -0.99 -2.29 -2.01; O -1.60 -0.56 -1.02; C 2.09 -2.49 -0.59; H 2.99 -2.23 -0.02; H 2.39 -2.65 -1.65; H 1.70 -3.45 -0.20; O 1.13 -1.49 -0.50; C -0.64 0.01 3.21; H -1.16 -0.80 3.74; H 0.33 0.18 3.71; H -1.25 0.93 3.33; O -0.47 -0.31 1.87; C 1.63 2.25 1.52; H 1.02 2.45 2.41; C 2.00 3.17 0.56; H 1.72 4.23 0.54; C 2.76 2.48 -0.47; H 3.39 2.97 -1.22; C 2.96 1.14 0.01; H 3.52 0.36 -0.51; C 2.22 0.98 1.18; H 2.18 0.07 1.78; N -2.06 2.07 -2.56; H -1.99 2.32 -3.53; H -2.50 1.17 -2.44; Si -0.78 2.45 -1.51; N -1.37 2.03 0.11; H -1.05 2.63 0.86; H -2.36 1.84 0.21; N -0.31 4.05 -1.81; H -0.97 4.78 -2.01; H 0.61 4.39 -1.59; O 0.55 1.48 -1.49; H 1.65 2.01 -1.14"}], "lowest_complexes_found": [{"what": "the reactants' complex", "enthalpy_over_the_free_reactants_at_298_K_kJ_mol": {"ωB97M-V": -69.3, "PW6B95-D3(BJ)": -64.7, "PBE0-D3(BJ)": -59.0, "r²SCAN-D4": -61.9, "range": "10.3 kJ/mol, 16% of their mean size", "signs": "agree"}, "entropy_at_298_K_J_mol_K": -230.2, "parting": ["Hf–C 2.53 Å, order 0.34; summed over that group's 5 donor atoms, 1.61", "H–O 0.99 Å, order 0.85"], "forming": ["Hf–O 3.84 Å, order 0.00", "H–C 4.36 Å, order 0.00"], "other_bonds_between_the_two": ["Hf–N 2.48 Å, order 0.34", "Hf–N 2.45 Å, order 0.36"], "charge_on_the_first_reactants_atoms_e": -0.26}]}], "rates": {"°C": [100, 200, 300, 400], "log10_rate_constant_cm3_per_molecule_and_s": {"ωB97M-V": [-18.5, -18.2, -18.0, -17.8], "PW6B95-D3(BJ)": [-18.9, -18.6, -18.3, -18.0], "PBE0-D3(BJ)": [-17.8, -17.6, -17.5, -17.4], "r²SCAN-D4": [-16.6, -16.6, -16.7, -16.6], "range": [2.3, 2.0, 1.6, 1.4]}, "ωB97M-V_log10_chance_per_collision": [-8.9, -8.7, -8.5, -8.3], "ωB97M-V_limited_at_300_°C_by": "a saddle", "ωB97M-V_tunnelling_factor_at_the_highest_saddle": [2.5, 1.8, 1.6, 1.4]}, "doubts": ["Some of these results are doubtful; see the notes after them."], "notes_on_the_results": {"doubts": ["In the product the new group has bent back and binds the metal again (Hf–N 2.44 Å, order 0.32), which lowers its enthalpy and entropy. A surface may not allow that, unless it's by a neighbouring group of the site itself.", "The highest saddle is also held by another of the model's groups (Hf–N 2.45 Å, order 0.35). Unless that is a neighbouring group of the site itself, a surface may not offer it, so the saddle may lie too low."]}, "run_times": ["search over shapes, conformers and spins, with the learned potential OrbMol-v2, 2 runs (26 to 27 atoms): 136 to 138 s each on 16 vCPUs (AMD EPYC).", "ωB97X-D3(BJ) relaxations and vibrations, and single points in four functionals, in PySCF, 2 runs (26 to 27 atoms): 2,390 to 3,967 s each on 16 vCPUs (AMD EPYC, Intel Xeon).", "search over shapes, conformers and spins, with the learned potential OrbMol-v2, 2 runs (11 to 12 atoms): 20 to 25 s each on 4 vCPUs (AMD EPYC, Intel Xeon).", "ωB97X-D3(BJ) relaxations and vibrations, and single points in four functionals, in PySCF (12 atoms): 212 s on 8 vCPUs (AMD EPYC).", "ωB97X-D3(BJ) relaxations and vibrations, and single points in four functionals, in PySCF (11 atoms): 154 s on 4 vCPUs (AMD EPYC).", "search for a reaction's path, with the learned potential OrbMol-v2, 2 runs (38 atoms): 1,613 to 1,862 s each on 16 vCPUs (Intel Xeon).", "ωB97X-D3(BJ) saddle search and vibrations, and single points in four functionals, in PySCF (38 atoms): 11,380 s on 32 vCPUs (Intel Xeon).", "ωB97X-D3(BJ) relaxation of a complex, its vibrations, and single points in four functionals, in PySCF (38 atoms): 7,938 s on 32 vCPUs (AMD EPYC)."]}